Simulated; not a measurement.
{"material": "R-3m Bi(0001) on P-3m1 PtS₂(0001)", "family": "metals on semiconductors and insulators", "design": {"substrate": "PtS2", "film": "Bi", "fit": 1}, "method": "One abrupt interface between two stoichiometric slabs in vacuum, at 0 K, with the film strained to the substrate. Indices are on the axes of each space group's standard setting. Each crystal was relaxed beforehand in r²SCAN+rVV10 in VASP. The learned potential PET-MAD ranked its faces and endings, and with D3 chose the arrangement, and but for magnetic metals and some other magnets set the film's thinning and inner displacements and each slab's far face, which DFT holds as they are. r²SCAN+rVV10 in our DFT code (PAW, 480 eV, dipole correction) relaxed up to 6 Å on each side of the interface, and the same atoms of each slab alone, for up to three pairs of endings. The values are those of the pair with the highest work of separation less the cost of its two cuts, which is the potential's less what the bare slabs gain in DFT. Band edges are those of the unstrained bulk crystals in HSE06, plus any spin–orbit shift from r²SCAN in VASP, lined up by the atoms' potentials in each slab's middle, and followed to the interface along any field there.", "check_against_measurements": {"summary": "The barriers were compared with published measurements on 249 pairs, whatever face was measured and with a pair's two barriers related by its measured gap, and were 0.45 eV off for electrons and 0.53 for holes (root mean square), with the largest misses on wide gaps. Their differences between two substrates under one metal beat predicting none, though for electrons only narrowly without the gaps of over 5 eV, but those between two metals on one substrate didn't: they were 0.44 eV off against 0.38, though 70% of those measured at 0.2 eV or more had the right sign. The works were compared with those of 62 pairs, mostly from liquid drops on ceramics or glass and then raised by 28% (the median by which the solid metals' calculated surface energies exceed their liquids' measured surface tensions), and were 0.76 J/m² too high on average, most of all on nitrides, SiC and diamond, and their differences were worse than predicting none (1.04 against 0.54 J/m²). The dipole is unchecked. Where two metals' barriers were calculated to differ by 0.65 eV or more, the measured difference was typically a third of that, so a ranking of metals is the calculation's, and may not hold in real contacts. The 25 electron barriers that were calculated at 0.6 eV or less, with 1.5 eV or more for holes, were 0.5 eV too low on average. About a fifth of the library was added after this comparison: most of its magnets, ordered alloys and semimetals, every crystal of over 24 atoms, and those with Pr, Nd or a noble gas. Eleven electron barriers with those metals, seven of them Cr's, were then 0.77 eV off, or 0.43 without Cr on BN, which was 2.2 eV too low. Three more were stopped unfinished.", "properties": {"electron barrier": {"bar": "missed, with an error in a change of substrate of 0.63 eV, against a bar of 0.40 and 1.31 for predicting no change", "least_change_taken_as_resolved": "0.65 eV"}, "hole barrier": {"bar": "missed, with an error in a change of substrate of 0.80 eV, against a bar of 0.40 and 1.71 for predicting no change", "least_change_taken_as_resolved": "0.8 eV"}}, "failed": {"a barrier's change between two metals on one substrate": "an error of 0.44 eV, against a bar of 0.40 and 0.38 for predicting no change", "work of separation": "an error in a change of 1.04 J/m², against a bar of 0.45 and 0.54 for predicting no change"}}, "known_limit": "Against measurements of liquid metals on crystals with a gap, this method's works of separation did worse than predicting no change. They are those of ideal, clean faces, and can be many times the measured ones, above all on diamond, SiC and nitrides.", "warnings": ["Nothing tests how far the two crystals would react in time, or whether this interface could be grown. Other faces, endings or oxygen contents can give very different values."], "caution": "Some of these results are doubtful; see the notes after them.", "substrate": {"formula": "PtS2", "space_group": "P-3m1", "lattice_lengths_A": [3.556, 3.556, 5.094], "face": "(0001)", "cells_in_the_ending": 1, "outer_planes_before_relaxing": "S, Pt at 1.2 Å, S at 2.5 Å", "on_the_relaxed_bare_face": "each element's outermost atom lies at a depth of 0.0 Å for S and 1.2 Å for Pt", "hse06_gap_eV": 1.2, "r2scan_rvv10_gap_without_spin_orbit_coupling_eV": 0.73, "spin_orbit_coupling_included": true, "bare_ionisation_energy_eV": 5.98, "bare_electron_affinity_eV": 4.78}, "film": {"formula": "Bi", "space_group": "R-3m", "lattice_lengths_A": [4.524, 4.524, 12.052], "face": "(0001)", "cells_in_the_ending": 1, "outer_planes_before_relaxing": "Bi, Bi at 1.6 Å", "note": "The lattice lengths are the unstrained crystal's, and the bare levels the strained film's.", "bare_work_function_eV": 4.38}, "fit": "4 cells of Bi(0001) on 7 of PtS₂(0001), with [2-1-10] along [5-4-10], in 76.7 Å² and 129 atoms; the film is strained by +4.0% and +4.0% in the plane and −5.4% along its normal", "values": {"electron_barrier_eV": 0.27, "hole_barrier_eV": 0.93, "work_of_separation_J_per_m2": 0.37, "shortest_distance_across_A": 3.12, "interface_dipole_eV": -0.68}, "standard_errors": {"electron_barrier_eV": 0.2, "hole_barrier_eV": 0.2, "interface_dipole_eV": 0.2}, "definitions": {"electron_barrier_eV": "The substrate's conduction edge less the Fermi level.", "hole_barrier_eV": "The Fermi level less the substrate's valence edge.", "work_of_separation_J_per_m2": "The energy to part the interface into two relaxed slabs, with the film still strained.", "shortest_distance_across_A": "The shortest distance between an atom of the substrate and one of the film.", "interface_dipole_eV": "How far joining raises the film's levels against the substrate's, from where a common vacuum level puts them.", "standard_errors": "Rough allowances for tied endings, a field in a slab, charge in r²SCAN's bands or a semimetal's gap on the k-mesh. They aren't statistical, and leave out the method's own error."}, "search": ["the learned potential PET-MAD, with D3's dispersion, relaxed 32 placings, and has a work of separation of 0.44 J/m² for this one", "PtS₂ ends, before relaxing and in one cell of its face, in S, Pt at 1.2 Å, S at 2.5 Å", "Bi ends, before relaxing and in one cell of its face, in Bi, Bi at 1.6 Å"], "other_endings": [], "bonding": "shortest distance across 3.12 Å (Bi–S, the film's atom first); contacts within 1.17 times their covalent radii and 0.7 Å of both atoms' shortest: none", "structure": {"cell_A": [[-1.778, 9.239, 0.0], [-7.112, -6.159, 0.0], [0.0, 0.0, 50.4]], "symbols": "S Pt S S Pt S S Pt S S Pt S S Pt S S Pt S S Pt S S Pt S S Pt S S Pt S S Pt S S Pt S S Pt S S Pt S S Pt S S Pt S S Pt S S Pt S S Pt S S Pt S S Pt S S Pt S S Pt S S Pt S S Pt S S Pt S S Pt S S Pt S S Pt S S Pt S S Pt S S Pt S S Pt S S Pt S S Pt S Bi Bi Bi Bi Bi Bi Bi Bi Bi Bi Bi Bi Bi Bi Bi Bi Bi Bi Bi Bi Bi Bi Bi Bi", "substrate_atoms": 105, "positions_from_the_learned_potential_A": [[-3.56, -2.06, 7.62], [-5.34, -3.09, 8.86], [-5.34, -1.03, 10.07], [-3.56, -2.05, 12.7], [-5.33, -3.08, 13.93], [-5.33, -1.03, 15.15], [-3.56, -2.05, 17.8], [-5.33, -3.08, 19.02], [-5.33, -1.03, 20.25], [-3.56, -2.05, 22.89], [-5.33, -3.08, 24.12], [-5.33, -1.03, 25.34], [-3.55, -2.05, 28.0], [-5.33, -3.09, 29.21], [-5.33, -1.05, 30.44], [-5.34, 1.02, 7.62], [-7.12, -0.01, 8.86], [-7.12, 2.05, 10.07], [-5.33, 1.03, 12.7], [-7.11, -0.0, 13.93], [-7.11, 2.05, 15.15], [-5.33, 1.03, 17.8], [-7.11, -0.0, 19.02], [-7.11, 2.05, 20.25], [-5.33, 1.03, 22.89], [-7.11, -0.0, 24.12], [-7.11, 2.05, 25.34], [-5.34, 1.03, 28.02], [-7.11, 0.0, 29.24], [-7.11, 2.05, 30.49], [-1.78, 1.02, 7.62], [-3.56, -0.01, 8.86], [-3.56, 2.05, 10.07], [-1.78, 1.03, 12.7], [-3.56, -0.0, 13.93], [-3.56, 2.05, 15.15], [-1.78, 1.03, 17.8], [-3.56, -0.0, 19.02], [-3.56, 2.05, 20.25], [-1.78, 1.03, 22.89], [-3.56, -0.0, 24.12], [-3.56, 2.05, 25.34], [-1.78, 1.02, 28.02], [-3.56, 0.0, 29.23], [-3.56, 2.05, 30.49], [-3.56, 4.1, 7.62], [-5.34, 3.07, 8.86], [-5.34, 5.13, 10.07], [-3.56, 4.11, 12.7], [-5.33, 3.08, 13.93], [-5.33, 5.13, 15.15], [-3.56, 4.11, 17.8], [-5.33, 3.08, 19.02], [-5.33, 5.13, 20.25], [-3.56, 4.11, 22.89], [-5.33, 3.08, 24.12], [-5.33, 5.13, 25.34], [-3.55, 4.1, 28.02], [-5.33, 3.08, 29.24], [-5.32, 5.14, 30.43], [-7.12, 4.1, 7.62], [-1.78, 9.23, 8.86], [-7.12, -4.11, 10.07], [-7.11, 4.11, 12.7], [0.0, 0.0, 13.93], [-7.11, -4.11, 15.15], [-7.11, 4.11, 17.8], [0.0, 0.0, 19.02], [-7.11, -4.11, 20.25], [-7.11, 4.11, 22.89], [0.0, 0.0, 24.12], [-7.11, -4.11, 25.34], [-7.11, 4.08, 28.0], [-8.88, 3.07, 29.24], [-7.1, -4.11, 30.47], [-7.12, -2.06, 7.62], [-1.78, 3.07, 8.86], [-1.78, 5.13, 10.07], [-7.11, -2.05, 12.7], [-1.78, 3.08, 13.93], [-1.78, 5.13, 15.15], [-7.11, -2.05, 17.8], [-1.78, 3.08, 19.02], [-1.78, 5.13, 20.25], [-7.11, -2.05, 22.89], [-1.78, 3.08, 24.12], [-1.78, 5.13, 25.34], [-7.12, -2.05, 28.01], [-1.78, 3.08, 29.24], [-1.78, 5.13, 30.48], [-1.78, 7.18, 7.62], [-3.56, 6.15, 8.86], [-1.78, -1.03, 10.07], [-1.78, 7.19, 12.7], [-3.56, 6.16, 13.93], [-1.78, -1.03, 15.15], [-1.78, 7.19, 17.8], [-3.56, 6.16, 19.02], [-1.78, -1.03, 20.25], [-1.78, 7.19, 22.89], [-3.56, 6.16, 24.12], [-1.78, -1.03, 25.34], [-1.76, 7.19, 28.01], [-3.54, 6.16, 29.23], [-1.79, -1.02, 30.46], [-3.26, -2.24, 42.78], [-2.37, 0.33, 41.27], [-2.36, 7.5, 38.79], [-3.25, -2.26, 37.3], [-6.81, 1.84, 34.94], [-2.31, 7.49, 33.35], [-7.7, -0.7, 42.78], [-6.82, 1.87, 41.27], [-5.02, -0.2, 38.79], [-7.69, -0.71, 37.29], [-2.27, 0.34, 34.86], [-4.99, -0.13, 33.41], [-4.15, 2.38, 42.78], [-3.26, 4.95, 41.27], [-1.47, 2.88, 38.79], [-4.14, 2.38, 37.3], [-5.93, -2.71, 34.86], [-1.48, 2.92, 33.36], [-6.81, -5.32, 42.78], [-5.93, -2.75, 41.27], [-5.91, 4.42, 38.79], [-6.82, -5.34, 37.29], [-3.28, 4.95, 34.86], [-5.97, 4.4, 33.41]], "relaxed_positions_A": [[-3.56, -2.06, 7.62], [-5.34, -3.09, 8.86], [-5.34, -1.03, 10.07], [-3.56, -2.05, 12.7], [-5.33, -3.08, 13.93], [-5.33, -1.03, 15.15], [-3.56, -2.05, 17.8], [-5.33, -3.08, 19.02], [-5.33, -1.03, 20.25], [-3.56, -2.05, 22.89], [-5.33, -3.08, 24.12], [-5.33, -1.03, 25.34], [-3.55, -2.05, 27.99], [-5.33, -3.09, 29.2], [-5.34, -1.05, 30.45], [-5.34, 1.02, 7.62], [-7.12, -0.01, 8.86], [-7.12, 2.05, 10.07], [-5.33, 1.03, 12.7], [-7.11, 0.0, 13.93], [-7.11, 2.05, 15.15], [-5.33, 1.03, 17.8], [-7.11, 0.0, 19.02], [-7.11, 2.05, 20.25], [-5.33, 1.03, 22.89], [-7.11, 0.0, 24.12], [-7.11, 2.05, 25.34], [-5.35, 1.04, 28.01], [-7.11, 0.0, 29.24], [-7.11, 2.05, 30.5], [-1.78, 1.02, 7.62], [-3.56, -0.01, 8.86], [-3.56, 2.05, 10.07], [-1.78, 1.03, 12.7], [-3.56, 0.0, 13.93], [-3.56, 2.05, 15.15], [-1.78, 1.03, 17.8], [-3.56, 0.0, 19.02], [-3.56, 2.05, 20.25], [-1.78, 1.03, 22.89], [-3.56, 0.0, 24.12], [-3.56, 2.05, 25.34], [-1.77, 1.02, 28.02], [-3.56, -0.0, 29.22], [-3.56, 2.05, 30.49], [-3.56, 4.1, 7.62], [-5.34, 3.07, 8.86], [-5.34, 5.13, 10.07], [-3.56, 4.11, 12.7], [-5.33, 3.08, 13.93], [-5.33, 5.13, 15.15], [-3.56, 4.11, 17.8], [-5.33, 3.08, 19.02], [-5.33, 5.13, 20.25], [-3.56, 4.11, 22.89], [-5.33, 3.08, 24.12], [-5.33, 5.13, 25.34], [-3.55, 4.1, 28.02], [-5.33, 3.08, 29.24], [-5.32, 5.15, 30.44], [-7.12, 4.1, 7.62], [-1.78, 9.23, 8.86], [-7.12, -4.11, 10.07], [-7.11, 4.11, 12.7], [0.0, 0.0, 13.93], [-7.11, -4.11, 15.15], [-7.11, 4.11, 17.8], [0.0, 0.0, 19.02], [-7.11, -4.11, 20.25], [-7.11, 4.11, 22.89], [0.0, 0.0, 24.12], [-7.11, -4.11, 25.34], [-7.11, 4.07, 28.0], [-8.88, 3.07, 29.24], [-7.1, -4.11, 30.47], [-7.12, -2.06, 7.62], [-1.78, 3.07, 8.86], [-1.78, 5.13, 10.07], [-7.11, -2.05, 12.7], [-1.78, 3.08, 13.93], [-1.78, 5.13, 15.15], [-7.11, -2.05, 17.8], [-1.78, 3.08, 19.02], [-1.78, 5.13, 20.25], [-7.11, -2.05, 22.89], [-1.78, 3.08, 24.12], [-1.78, 5.13, 25.34], [-7.12, -2.05, 28.01], [-1.78, 3.08, 29.24], [-1.78, 5.14, 30.49], [-1.78, 7.18, 7.62], [-3.56, 6.15, 8.86], [-1.78, -1.03, 10.07], [-1.78, 7.19, 12.7], [-3.56, 6.16, 13.93], [-1.78, -1.03, 15.15], [-1.78, 7.19, 17.8], [-3.56, 6.16, 19.02], [-1.78, -1.03, 20.25], [-1.78, 7.19, 22.89], [-3.56, 6.16, 24.12], [-1.78, -1.03, 25.34], [-1.75, 7.19, 28.01], [-3.55, 6.16, 29.21], [-1.8, -1.03, 30.47], [-3.27, -2.26, 42.75], [-2.39, 0.3, 41.24], [-2.37, 7.48, 38.77], [-3.26, -2.26, 37.23], [-6.83, 1.84, 34.99], [-2.3, 7.48, 33.35], [-7.72, -0.72, 42.75], [-6.83, 1.84, 41.24], [-5.04, -0.22, 38.77], [-7.7, -0.72, 37.23], [-2.27, 0.34, 34.87], [-4.98, -0.08, 33.39], [-4.16, 2.36, 42.75], [-3.28, 4.92, 41.24], [-1.49, 2.86, 38.77], [-4.14, 2.37, 37.24], [-5.93, -2.69, 34.86], [-1.48, 2.94, 33.33], [-6.83, -5.34, 42.75], [-5.95, -2.78, 41.24], [-5.93, 4.4, 38.77], [-6.82, -5.34, 37.23], [-3.3, 4.94, 34.88], [-6.0, 4.38, 33.4]], "largest_force_eV_per_A": 0.012}, "notes_on_the_results": {"warnings": ["The Fermi level has reached r²SCAN's own conduction band, whose carriers hold it back, so the barriers are less sure. The edges are read just behind the relaxed atoms.", "Bi has few states at its Fermi level, which its faces, strain or doping can therefore move, and it's calculated without spin–orbit coupling."]}, "run_times": ["structure search with the learned potential PET-MAD and D3 (129 atoms): 157 s on 16 vCPUs (AMD EPYC).", "r²SCAN+rVV10 potentials and edges of a bulk crystal in our DFT code (3 atoms): 4 s on 16 vCPUs (AMD EPYC).", "HSE06 band edges of a bulk crystal in our DFT code (3 atoms): 6 s on 16 vCPUs (Intel Xeon).", "r²SCAN+rVV10 relaxation of a slab in our DFT code, 3 runs (24 to 129 atoms): 23 to 412 s each on 16 vCPUs (AMD EPYC, Intel Xeon).", "r²SCAN+rVV10 single point of a slab in our DFT code (129 atoms): 326 s on 60 vCPUs (AMD EPYC).", "r²SCAN+rVV10 single point of a slab in our DFT code, 2 runs (24 to 105 atoms): 51 to 402 s each on 16 vCPUs (AMD EPYC, Intel Xeon)."]}